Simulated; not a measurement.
{"formula": "KCmTe2", "space_group": "R-3m", "property": "effective masses", "method": {"name": "r²SCAN+rVV10 without spin–orbit coupling or phonons, as the bare bands' conductivity masses, averaged over each edge's carriers at 300 K", "program": "The DFT code and BoltzTraP2 26.3.1", "known_error": "We have no test on magnets or on f bands, whose masses depend strongly on the functional."}, "notes": ["A carrier's mass is the harmonic mean over directions.", "The distance to the next band is the least at one k-point, among the states within 0.1 eV of the edge.", "The masses are averaged over magnetic domains.", "The moments are held in their order, which a real crystal may have lost at 300 K. Another order, even of nearly the same energy, can halve or double a heavy mass.", "In reality an actinide's 5f bands are much changed by spin–orbit coupling and by correlation, which are left out, so the figures for any edge that is made of them are only a rough guide.", "The remaining notes are on the crystal's structure and ground state.", "Nearly all the compounds of Cm from which the hull is built are copies of like elements' compounds, so a missing competing phase is likelier than usual.", "The gap in r²SCAN+rVV10 is typically 20 to 30% too narrow, by our tests.", "With spin–orbit coupling a gap in r²SCAN+rVV10 is usually too narrow, so it needn't be nearer the real one than the gap without.", "r²SCAN+rVV10 can choose the wrong magnetic order, or give one to a crystal that really has none."], "values": {"electron_mass_mₑ": 0.59, "electron_masses_by_direction_mₑ": {"in the ab plane": 0.49, "along c": 0.96}, "electron_density_of_states_mass_mₑ": 1.2, "effective_density_of_conduction_states_at_300_K_per_cm3": 3.3e+19, "distance_to_the_next_conduction_band_of_its_spin_eV": 0.03, "hole_mass_mₑ": 0.61, "hole_masses_by_direction_mₑ": {"in the ab plane": 0.44, "along c": 2.6}, "hole_density_of_states_mass_mₑ": 0.89, "effective_density_of_valence_states_at_300_K_per_cm3": 2.1e+19, "distance_to_the_next_valence_band_of_its_spin_eV": 0.0}, "structure": {"cell": {"a": 4.539, "c": 24.292}, "sites": [["K", "3a", 0, 0, 0], ["Cm", "3b", 0, 0, 0.5], ["Te", "6c", 0, 0, 0.2384]], "relaxed_in": "r²SCAN+rVV10", "starting_structure": "a guess, made by putting other elements into another crystal's structure, with its cell estimated from like compounds, by learned potentials and a fit to DFT's volumes"}, "ground_state": {"method": "r²SCAN+rVV10", "program": "dft", "energy_above_hull_meV_per_atom": 0, "magnetic_order": "antiferromagnetic"}, "notes_on_the_results": {"notes": ["The magnetic cell is twice as large as the crystal's primitive cell. That folds the bands, so the next band can be the same one, brought from another wavevector."]}, "run_times": {"this_property": ["r²SCAN+rVV10 single point with band energies, 6 runs (8 atoms, 128 k-points, spin-polarised): from 20 s (bands at 63 k-points) to 43 s (bands at 320 k-points) on 16 vCPUs (AMD EPYC), summing to 3.1 min.", "BoltzTraP2, band interpolation and Boltzmann transport (8 atoms, 14 bands, 635 irreducible k-points): 34 s on 4 vCPUs (Intel Xeon).", "Together these used 52 vCPU-minutes."]}}